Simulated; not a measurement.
{"property": "segregation of a dopant, solute or vacancy to a planar fault", "host": "Ag", "host_structure": "fcc", "fault": "top of the slip by 1/6[1 1 -2] on (1 1 1)", "guest": "Sb on a site of Ag", "series": ["Guests on sites of Ag at the top of the slip by 1/6[1 1 -2] on (1 1 1) in fcc Ag"], "definition": "A segregation energy is that of the cell with the guest at a site, less that with it at the reference, 10.7 Å from the fault's middle. A negative one means that the fault binds the guest. The crystal has slipped by 0.52 of the vector, where its energy is highest, so a negative one lowers the barrier to slip.", "method": "r²SCAN, with plane waves and PAW, in a fixed periodic cell of 108 sites, in which the faults lie 21 Å apart and the guest 10.1 Å from its images. The learned potential PET-MAD, which knows no charge, relaxed 15 starts, with the guest or its neighbours pushed off each site. r²SCAN relaxed every atom, from each ideal site, keeping each start's symmetry, with each atomic plane's centre held sideways. The plane waves faded out smoothly about a cutoff of 420 eV, with Gaussian smearing of 0.2 eV, and energies are taken to zero width. It was relaxed on 4×4×1 k-points, and its energy is on 6×6×2. The DFT code's search for lower electronic states ran on each final structure, on the coarser mesh, and included magnetic ones. PBEsol and RPBE repeated the main sites as single points on r²SCAN's structures, at 330 and 330 eV. The structures were scaled by 0.988 for PBEsol and 1.026 for RPBE, which brings the pure host to that functional's own volume. There is no spin–orbit coupling, and no vibration or temperature. Neighbours are listed out to 3.54 Å, or to 1.22 times the nearest one's distance if that is more.", "known_errors": "These segregation energies haven't been checked against measurements. Wider or longer cells, or denser k-meshes, moved the energies of ten substitutional solutes in nonmagnetic elemental metals by 0.005 eV (5%) on average, and at most by 0.02. Larger cells weren't tried in compounds. A search with three times the starts and no symmetry changed one of 13 cases drawn at random, none of them an interstitial, by over 0.01 eV. That was Ni in TiN, by 0.06, which can leave its site in several directions. A metal's expansion is an estimate, corrected by the finer mesh's stress and a guessed stiffness, and can differ by 0.05 Å from its relaxed structure's.", "segregation_energy_on_the_site_nearest_the_fault's_middle_eV": {"r2SCAN": -0.081, "PBEsol": -0.098, "RPBE": -0.058}, "agreement": "The methods agree on the sign. They span 0.04, or 51% of their mean size.", "sites": [{"height_ang": -1.22, "segregation_energy_eV": {"r2SCAN": -0.081, "PBEsol": -0.098, "RPBE": -0.058}, "r2SCAN": {"without_the_guest": {"neighbours_ang": "2 Ag at 2.839, 9 Ag at 2.904, 1 Ag at 3.479, 1 Ag at 3.527", "bader_charge_e": 0.0}, "neighbours_ang": "2 Ag at 2.892, 2 Ag at 2.939, 2 Ag at 2.953, 3 Ag at 2.965, 2 Ag at 2.975, 1 Ag at 3.506", "move_off_the_site_ang": 0.02, "bader_charge_e": 0.02, "segregation_on_the_coarser_mesh_eV": -0.078}}, {"height_ang": -3.59, "segregation_energy_eV": {"r2SCAN": -0.007, "PBEsol": -0.018, "RPBE": -0.002}, "r2SCAN": {"without_the_guest": {"neighbours_ang": "12 Ag at 2.903", "bader_charge_e": 0.0}, "neighbours_ang": "6 Ag at 2.948, 5 Ag at 2.966, 1 Ag at 2.969", "move_off_the_site_ang": 0.01, "bader_charge_e": 0.03, "segregation_on_the_coarser_mesh_eV": 0.003}}, {"height_ang": -5.96, "segregation_energy_eV": {"r2SCAN": 0.002}, "r2SCAN": {"without_the_guest": {"neighbours_ang": "12 Ag at 2.903", "bader_charge_e": 0.0}, "neighbours_ang": "6 Ag at 2.948, 6 Ag at 2.963", "move_off_the_site_ang": 0.0, "bader_charge_e": 0.03, "segregation_on_the_coarser_mesh_eV": 0.009}}, {"height_ang": -8.33, "segregation_energy_eV": {"r2SCAN": 0.002}, "r2SCAN": {"without_the_guest": {"neighbours_ang": "12 Ag at 2.903", "bader_charge_e": 0.0}, "neighbours_ang": "6 Ag at 2.948, 6 Ag at 2.962", "move_off_the_site_ang": 0.0, "bader_charge_e": 0.03, "segregation_on_the_coarser_mesh_eV": 0.003}}, {"height_ang": -10.7, "role": "the reference", "stands_at_eV": 0.0, "r2SCAN": {"without_the_guest": {"neighbours_ang": "12 Ag at 2.903", "bader_charge_e": 0.0}, "neighbours_ang": "6 Ag at 2.949, 6 Ag at 2.962", "move_off_the_site_ang": 0.0, "bader_charge_e": 0.03}}], "change_in_the_fault's_energy_for_each_percent_of_those_sites_mJ_per_m2": {"about": "It's an estimate for dilute guests spread at random, with no segregation. One part sums the energies on the 6 atomic planes of Ag nearest the fault, and is uncertain by about 0.7, from the reference alone. The other is from the fault's own stress, as each per cent changes the lattice by +0.156%, taken as alike along all axes.", "r2SCAN": -2.6, "its_parts": {"from_the_sites": -3.7, "from_the_lattice": 1.1}}, "relaxation_volume_at_the_reference_from_the_cell's_pressure_r2SCAN_ang3": 8.1, "clean_fault_r2SCAN": {"energy_mJ_per_m2": 103, "expansion_along_the_normal_ang": 0.07, "volume_for_each_site_ang3": 17.36}, "perfect_crystal_r2SCAN": {"space_group": "Fm-3m (225)", "unstrained_cell_to_which_the_indices_refer": {"a_ang": 4.105, "b_ang": 4.105, "c_ang": 4.105, "alpha": 90.0, "beta": 90.0, "gamma": 90.0}, "bulk_modulus_at_fixed_shape_and_sites_GPa": 103}, "structures_r2SCAN": {"about": "The atoms are those nearest the guest, in Å from it, with z along the fault's normal.", "cell_ang": [[8.708, -5.028, 0.0], [0.0, 10.055, 0.0], [0.755, 0.436, 21.407]], "at_a_height_of_-1.22_ang": ["Sb 0.000 0.000 0.000", "Ag 0.772 -1.254 2.489", "Ag -0.700 1.296 2.489", "Ag 1.481 -2.538 -0.011", "Ag -1.458 2.552 -0.011", "Ag -1.484 -2.553 -0.019", "Ag -2.953 -0.008 -0.019", "Ag 1.492 2.562 -0.018", "Ag 2.965 0.011 -0.018", "Ag -1.466 -0.846 -2.434", "Ag 1.483 -0.844 -2.437", "Ag 0.011 1.707 -2.437", "Ag -2.164 -1.250 2.459", "Ag 2.241 1.294 2.457", "Ag 0.008 -3.355 -2.405", "Ag -2.902 1.684 -2.405", "Ag 2.918 1.685 -2.409", "Ag -0.693 -3.756 2.434", "Ag -3.600 1.278 2.434", "Ag 3.671 -1.235 2.438", "Ag 0.766 3.797 2.438", "Ag -0.694 -0.401 4.822", "Ag 2.214 -3.750 2.440", "Ag -2.141 3.792 2.440", "Ag 0.011 -5.019 -0.016", "Ag -4.341 2.519 -0.016", "Ag -4.351 -2.512 -0.022", "Ag -4.355 -0.835 -2.404", "Ag -2.901 -3.354 -2.404", "Ag 2.912 -3.350 -2.396"], "at_the_reference": ["Sb 0.000 0.000 0.000", "Ag 1.474 -2.553 0.000", "Ag -1.474 2.553 0.000", "Ag 1.474 2.554 0.001", "Ag 2.949 0.000 0.001", "Ag -1.474 -2.554 -0.001", "Ag -2.949 0.000 -0.001", "Ag 0.000 -1.704 2.423", "Ag 1.476 -0.852 -2.423", "Ag -1.476 0.852 2.423", "Ag 0.000 1.704 -2.423", "Ag 1.475 0.852 2.424", "Ag -1.475 -0.852 -2.424", "Ag 2.912 1.681 -2.391", "Ag -2.912 -1.681 2.391", "Ag 0.000 -3.362 -2.391", "Ag 2.912 -1.681 2.391", "Ag -2.912 1.681 -2.391", "Ag 0.000 3.362 2.391", "Ag 4.354 2.514 0.000", "Ag 0.000 5.028 0.000", "Ag -4.354 2.514 0.000", "Ag 2.906 3.355 2.382", "Ag -4.358 -0.839 -2.382", "Ag 4.358 0.839 2.382", "Ag -2.906 -3.355 -2.382", "Ag 1.454 -4.194 2.381", "Ag 2.905 -3.356 -2.381", "Ag -2.905 3.356 2.381", "Ag -1.454 4.194 -2.381"]}, "run_times": ["r²SCAN relaxation of the perfect crystal, in the DFT code (1 atoms): 11 s on 8 vCPUs (AMD EPYC).", "r²SCAN single points of the perfect crystal, in the DFT code (9 atoms): 43 s on 8 vCPUs (AMD EPYC).", "r²SCAN relaxations and single points along a slip, in the DFT code, 2 runs (9 atoms): 97 to 761 s each on 16 vCPUs (AMD EPYC).", "a search of a guest's sites and forms on the learned potential PET-MAD (108 atoms): 55 s on 16 vCPUs (AMD EPYC).", "r²SCAN runs of the wide cell without a guest, in the DFT code, 2 runs (108 atoms): 49 to 490 s each on 16 vCPUs (AMD EPYC).", "r²SCAN relaxation and single point of a guest at one site, in the DFT code, 5 runs (108 atoms): 1,163 to 1,850 s each on 16 vCPUs (AMD EPYC, Intel Xeon).", "PBEsol search for the perfect crystal's volume, in the DFT code (1 atoms): 5 s on 8 vCPUs (AMD EPYC).", "PBEsol single points on r²SCAN's structures, in the DFT code, 3 runs (108 atoms): 379 to 407 s each on 16 vCPUs (AMD EPYC, AMD EPYC 9755).", "RPBE search for the perfect crystal's volume, in the DFT code (1 atoms): 6 s on 8 vCPUs (AMD EPYC).", "RPBE single points on r²SCAN's structures, in the DFT code, 3 runs (108 atoms): 292 to 463 s each on 16 vCPUs (AMD EPYC, AMD EPYC 9755)."]}